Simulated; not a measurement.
{"material": "amorphous Si₆₅Al₂₇Ti₈ oxide", "family": "silicate, aluminate and oxynitride glasses", "design": {"Al": 27, "Mg": 0, "Sr": 0, "La": 0, "Y": 0, "Sc": 0, "Ta": 0, "Ti": 8, "nitrogen": 0}, "nominal_atomic_percent": {"Si": 22.69, "Al": 9.42, "Ti": 2.79, "O": 65.1}, "method": "One small cell of this glass, which a learned potential quenched from the melt. r²SCAN in the DFT code relaxed the atoms without spin, in a cell whose volume the potential had set, and HSE06 was run on the result. A gap lies between a cell's highest filled and lowest empty levels at Γ, so tail and defect states count. The formation energy is from the elements' crystals and O₂ and N₂ molecules, with no correction. The quench is many orders of magnitude faster than any real melt's, and the glass has no hydrogen or pores, so a deposited film may be denser or lighter. This composition may crystallise or unmix when it is really melted.", "check_against_measurements": "None of these values has been checked against measurements.", "atoms_in_the_cell": {"Al": 6, "O": 51, "Si": 18, "Ti": 3}, "shows_crystalline_order": false, "formation_energy_ev_per_atom": -2.972, "r2scan_gap_ev": 3.152, "hse06_gap_ev": 4.479, "relaxation": {"converged": true, "steps": 10, "energy_change_ev": -0.121, "largest_force_left_ev_per_angstrom": 0.021}, "structure_from_the_learned_potential": {"cubic_cell_side_angstrom": 10.46, "positions_angstrom": {"Al": [[8.596, 4.165, 8.863], [0.032, 9.235, 0.099], [8.098, 3.531, 3.76], [0.222, 0.092, 7.519], [7.48, 9.123, 9.592], [9.486, 2.731, 6.88]], "O": [[7.109, 2.164, 3.861], [3.458, 8.297, 8.527], [0.108, 6.566, 1.26], [6.063, 6.401, 8.249], [9.407, 1.875, 0.745], [5.163, 3.999, 7.733], [5.217, 6.33, 2.179], [10.272, 0.127, 9.308], [1.322, 8.143, 3.312], [7.753, 6.374, 6.299], [5.868, 8.666, 9.946], [4.601, 5.38, 10.129], [2.158, 0.198, 3.637], [3.701, 2.554, 0.023], [3.184, 2.524, 2.869], [1.172, 9.115, 7.363], [6.949, 4.237, 9.565], [4.761, 0.767, 4.11], [3.099, 1.546, 8.083], [10.03, 10.247, 4.008], [1.194, 8.233, 9.841], [7.682, 6.292, 1.427], [1.035, 5.001, 3.415], [8.958, 8.444, 5.383], [3.967, 10.433, 10.003], [1.104, 3.309, 1.07], [0.514, 9.917, 1.592], [0.827, 5.514, 5.804], [9.27, 0.457, 6.47], [7.745, 0.334, 9.861], [3.745, 7.832, 0.598], [9.19, 2.362, 8.718], [1.558, 6.431, 8.065], [9.443, 4.463, 0.024], [6.922, 4.773, 3.523], [2.875, 5.506, 1.536], [7.751, 8.475, 7.991], [5.639, 1.72, 8.726], [9.338, 3.695, 2.572], [5.844, 1.795, 6.168], [8.902, 8.37, 0.03], [7.686, 3.262, 7.2], [2.203, 3.928, 7.348], [7.092, 7.333, 3.824], [9.314, 6.079, 4.228], [2.824, 2.058, 5.452], [7.276, 10.335, 4.838], [9.522, 3.574, 5.112], [8.598, 6.12, 8.821], [0.738, 1.782, 7.036], [10.111, 4.323, 7.707]], "Si": [[0.883, 9.749, 3.139], [2.289, 2.357, 6.952], [4.148, 1.448, 9.332], [9.063, 1.198, 9.801], [1.055, 5.09, 7.328], [4.203, 6.318, 0.936], [6.146, 2.692, 7.477], [10.389, 4.937, 4.616], [1.835, 8.027, 8.394], [9.922, 3.355, 1.14], [6.725, 6.147, 2.746], [3.234, 1.35, 4.034], [7.539, 6.908, 7.811], [6.241, 1.151, 4.725], [5.678, 4.988, 8.948], [8.25, 7.084, 4.938], [8.855, 10.037, 5.136], [4.286, 8.835, 9.843]], "Ti": [[2.845, 3.443, 1.357], [1.395, 6.5, 2.461], [9.019, 6.441, 0.278]]}}, "structure_relaxed_by_dft": {"cubic_cell_side_angstrom": 10.46, "positions_angstrom": {"Al": [[8.746, 4.258, 8.986], [0.024, 9.283, 0.089], [8.083, 3.511, 3.79], [0.203, 0.092, 7.506], [7.448, 9.165, 9.587], [9.417, 2.732, 6.866]], "O": [[7.096, 2.148, 3.925], [3.44, 8.277, 8.507], [0.165, 6.685, 1.3], [6.14, 6.37, 8.245], [9.377, 1.893, 0.753], [5.217, 3.959, 7.723], [5.274, 6.344, 2.135], [10.238, 0.162, 9.296], [1.327, 8.16, 3.313], [7.872, 6.356, 6.35], [5.843, 8.657, 9.928], [4.711, 5.34, 10.116], [2.126, 0.219, 3.632], [3.695, 2.517, 0.036], [3.186, 2.547, 2.904], [1.164, 9.127, 7.342], [7.059, 4.197, 9.506], [4.743, 0.748, 4.038], [3.047, 1.554, 8.099], [9.997, 10.261, 4.004], [1.165, 8.267, 9.814], [7.747, 6.321, 1.486], [1.028, 5.065, 3.378], [8.958, 8.446, 5.377], [3.913, 10.4, 9.994], [1.12, 3.238, 1.114], [0.502, 9.942, 1.592], [0.824, 5.543, 5.77], [9.242, 0.428, 6.471], [7.723, 0.377, 9.846], [3.725, 7.77, 0.567], [9.174, 2.441, 8.737], [1.518, 6.445, 8.05], [9.557, 4.517, 0.11], [6.92, 4.751, 3.502], [2.937, 5.455, 1.522], [7.776, 8.491, 8.013], [5.598, 1.67, 8.716], [9.337, 3.676, 2.604], [5.673, 1.687, 6.162], [8.879, 8.422, 0.059], [7.635, 3.046, 7.018], [2.179, 3.936, 7.311], [7.052, 7.308, 3.887], [9.298, 6.108, 4.181], [2.813, 2.029, 5.466], [7.239, 10.307, 4.85], [9.507, 3.626, 5.107], [8.655, 6.175, 8.915], [0.697, 1.797, 7.03], [10.084, 4.363, 7.688]], "Si": [[0.854, 9.765, 3.141], [2.253, 2.356, 6.952], [4.115, 1.414, 9.331], [9.037, 1.24, 9.786], [1.044, 5.109, 7.294], [4.252, 6.275, 0.896], [6.116, 2.597, 7.426], [10.374, 4.974, 4.581], [1.817, 8.042, 8.373], [9.944, 3.341, 1.19], [6.74, 6.145, 2.781], [3.225, 1.343, 4.038], [7.604, 6.922, 7.845], [6.195, 1.117, 4.73], [5.769, 4.944, 8.915], [8.254, 7.078, 4.958], [8.82, 10.029, 5.133], [4.262, 8.803, 9.828]], "Ti": [[2.852, 3.398, 1.374], [1.469, 6.549, 2.455], [9.063, 6.537, 0.355]]}}, "run_times": ["a learned potential's quench at 7 K/ps in LAMMPS, 4 melts to a run, 4 runs (401 atoms): 3,421 to 4,680 s each on 4 vCPUs (AMD EPYC).", "a learned potential's quench of 6 small cells in LAMMPS (80 atoms): 239 s on 4 vCPUs (AMD EPYC).", "r²SCAN relaxation, 6 runs (78 to 83 atoms): 37 to 66 s each on 16 vCPUs (AMD EPYC).", "r²SCAN single point, 6 runs (78 to 83 atoms): 8 to 14 s each on 16 vCPUs (AMD EPYC).", "HSE06 single point, 6 runs (78 to 83 atoms): 11 to 53 s each on 16 vCPUs (AMD EPYC, Intel Xeon)."]}